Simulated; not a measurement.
{"series": "Adsorption of the compounds MCl3 on Si(111), with one H on each top Si atom", "what_changes": "the central atom M", "about": "These values are gathered from the members' own records, and the series may have further members that aren't given here. A pair of members is compared in the methods that have both. The methods disagree on it if two put it in opposite orders, each by more than any stated margin, and it's otherwise too close to tell if one is within that margin. Signs are counted likewise. A percentage is null where the mean size is within the margin. Agreement between methods doesn't show that they're right.", "quantities": [{"quantity": "adsorption energy, in eV", "methods_and_checks": ["Plane-wave PAW DFT, with one adsorbate in a periodic slab's cell. A learned potential proposed the poses, r²SCAN+rVV10 relaxed the best, and the other functionals took its lowest structure, which they relaxed again on metals and left as it was elsewhere, so another form may be lower in them. Each value is for the lowest structure found in which the adsorbate stays whole, counted from the clean slab and the free adsorbate, and is negative for binding. A member that reacted in every start, or in effect in its lowest structure, is missing. Reactions weren't searched for and no barrier was calculated, so a member with no remark on a lower product may be only metastable too. Members can also differ in their cell, as each one's coverage shows, and unlike surfaces in their slab's thickness and in how fully they're ended."], "members": [{"member": "BCl3", "note": "0.9 per nm²; no bond to the surface; its class is unchecked against measurements", "r²SCAN+rVV10": -0.24, "rev-vdW-DF2": -0.26, "RPBE-D3": -0.25, "HSE06-D3": -0.35, "ωB97M-V": -0.31}, {"member": "AlCl3", "note": "0.9 per nm²; Al partly bonded to the surface's H at 1.83 Å; counted from the monomer, though its vapour can be largely dimers; its class is unchecked against measurements", "r²SCAN+rVV10": -0.62, "rev-vdW-DF2": -0.62, "RPBE-D3": -0.61, "HSE06-D3": -0.82, "ωB97M-V": -0.64}, {"member": "PCl3", "note": "0.9 per nm²; no bond to the surface; its class is unchecked against measurements", "r²SCAN+rVV10": -0.33, "rev-vdW-DF2": -0.33, "RPBE-D3": -0.29, "HSE06-D3": -0.5, "ωB97M-V": -0.41}, {"member": "GaCl3", "note": "0.9 per nm²; Ga partly bonded to the surface's H at 1.85 Å; counted from the monomer, though its vapour can be largely dimers; its class is unchecked against measurements", "r²SCAN+rVV10": -0.56, "rev-vdW-DF2": -0.53, "RPBE-D3": -0.52, "HSE06-D3": -0.72, "ωB97M-V": -0.54}, {"member": "InCl3", "note": "0.9 per nm²; In partly bonded to the surface's H at 2.04 Å; counted from the monomer, though its vapour can be largely dimers; its class is unchecked against measurements", "r²SCAN+rVV10": -0.62, "rev-vdW-DF2": -0.58, "RPBE-D3": -0.56, "HSE06-D3": -0.8, "ωB97M-V": -0.62}], "agreement": {"margin": 0.05, "all methods": {"on_each_member's_sign": {"agree": 5, "disagree": 0}, "on_each_pair's_order": {"agree": 7, "disagree": 0, "too_close_to_tell": 3}}, "rev-vdW-DF2 against r²SCAN+rVV10": {"on_each_member's_sign": {"agree": 5, "disagree": 0}, "on_each_pair's_order": {"agree": 8, "disagree": 0, "too_close_to_tell": 2}, "mean_difference": 0.01, "mean_absolute_difference_as_percent_of_the_mean_size": 3.8, "mean_absolute_difference_in_changes_between_members_as_percent_of_their_mean_size": 14.3}, "RPBE-D3 against r²SCAN+rVV10": {"on_each_member's_sign": {"agree": 5, "disagree": 0}, "on_each_pair's_order": {"agree": 7, "disagree": 0, "too_close_to_tell": 3}, "mean_difference": 0.028, "mean_absolute_difference_as_percent_of_the_mean_size": 6.8, "mean_absolute_difference_in_changes_between_members_as_percent_of_their_mean_size": 16.2}, "HSE06-D3 against r²SCAN+rVV10": {"on_each_member's_sign": {"agree": 5, "disagree": 0}, "on_each_pair's_order": {"agree": 9, "disagree": 0, "too_close_to_tell": 1}, "mean_difference": -0.164, "mean_absolute_difference_as_percent_of_the_mean_size": 34.6, "mean_absolute_difference_in_changes_between_members_as_percent_of_their_mean_size": 19.0}, "ωB97M-V against r²SCAN+rVV10": {"on_each_member's_sign": {"agree": 5, "disagree": 0}, "on_each_pair's_order": {"agree": 9, "disagree": 0, "too_close_to_tell": 1}, "mean_difference": -0.03, "mean_absolute_difference_as_percent_of_the_mean_size": 8.0, "mean_absolute_difference_in_changes_between_members_as_percent_of_their_mean_size": 25.7}}}]}